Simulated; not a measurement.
{"series": "Vacancies, alone or with a guest, diffusing along the Σ5 (210)[001] symmetric tilt boundary of MgO (rock salt)", "what_changes": "the moving element or its charge", "about": "These values are gathered from the members' own records, and the series may have further members that aren't given here. A pair of members is compared in the methods that have both. The methods disagree on it if two put it in opposite orders, each by more than any stated margin, and it's otherwise too close to tell if one is within that margin. Signs are counted likewise. A percentage is null where the mean size is within the margin. Agreement between methods doesn't show that they're right.", "quantities": [{"quantity": "migration barrier in the easiest direction, in eV", "methods_and_checks": ["r²SCAN forms and saddles in the DFT code, from a learned potential's search, with the other methods as single points on those structures, scaled to their own lattices. They're at 0 K, with one defect in a small periodic cell. Each migration barrier counts from the lowest state in its own cell, so a boundary that binds the mover can have a higher one than the crystal and still carry more. A migration barrier leaves out the cost of forming the defect. A charged cell has no correction for its images. No antisites were sought. DD-PBE0 is a dielectric-dependent hybrid, whose share of exact exchange, 0.333, is one over r²SCAN's electronic permittivity of the host. This sort missed its lab check, of migration barriers in oxides. The mean error of r²SCAN was 2.69 eV for 6 measured activation energies, none in HfO₂ (75% of their size, with all of ours too low). Differences between movers in one oxide were off by 2.33 eV, or 166% of their measured size. A measured one can include the cost of forming the defect, which a migration barrier doesn't."], "members": [{"member": "the O vacancy, at charge +2", "r²SCAN": 1.36, "HSE06": 1.34, "DD-PBE0": 1.37, "PBEsol": 1.3}, {"member": "the O vacancy, at charge 0", "note": "For the O vacancy, at the boundary: the final single point at its highest point along [001] is magnetic, which lowers it by 0.11 eV in r²SCAN, and it wasn't relaxed in that state.", "r²SCAN": 2.88, "HSE06": 2.95, "DD-PBE0": 3.06, "PBEsol": 2.61}], "agreement": {"margin": 0.05, "all methods": {"on_each_member's_sign": {"agree": 2, "disagree": 0}, "on_each_pair's_order": {"agree": 1, "disagree": 0}}, "HSE06 against r²SCAN": {"on_each_member's_sign": {"agree": 2, "disagree": 0}, "on_each_pair's_order": {"agree": 1, "disagree": 0}, "mean_difference": 0.025, "mean_absolute_difference_as_percent_of_the_mean_size": 2.1, "mean_absolute_difference_in_changes_between_members_as_percent_of_their_mean_size": 5.9}, "DD-PBE0 against r²SCAN": {"on_each_member's_sign": {"agree": 2, "disagree": 0}, "on_each_pair's_order": {"agree": 1, "disagree": 0}, "mean_difference": 0.095, "mean_absolute_difference_as_percent_of_the_mean_size": 4.5, "mean_absolute_difference_in_changes_between_members_as_percent_of_their_mean_size": 11.2}, "PBEsol against r²SCAN": {"on_each_member's_sign": {"agree": 2, "disagree": 0}, "on_each_pair's_order": {"agree": 1, "disagree": 0}, "mean_difference": -0.165, "mean_absolute_difference_as_percent_of_the_mean_size": 7.8, "mean_absolute_difference_in_changes_between_members_as_percent_of_their_mean_size": 13.8}}}, {"quantity": "migration barrier in the easiest direction less the perfect crystal's, in eV", "methods_and_checks": ["r²SCAN forms and saddles in the DFT code, from a learned potential's search, with the other methods as single points on those structures, scaled to their own lattices. They're at 0 K, with one defect in a small periodic cell. Each migration barrier counts from the lowest state in its own cell, so a boundary that binds the mover can have a higher one than the crystal and still carry more. A migration barrier leaves out the cost of forming the defect. A charged cell has no correction for its images. No antisites were sought. DD-PBE0 is a dielectric-dependent hybrid, whose share of exact exchange, 0.333, is one over r²SCAN's electronic permittivity of the host. This sort missed its lab check, of migration barriers in oxides. The mean error of r²SCAN was 2.69 eV for 6 measured activation energies, none in HfO₂ (75% of their size, with all of ours too low). Differences between movers in one oxide were off by 2.33 eV, or 166% of their measured size. A measured one can include the cost of forming the defect, which a migration barrier doesn't."], "members": [{"member": "the O vacancy, at charge +2", "r²SCAN": -0.86, "HSE06": -0.83, "DD-PBE0": -0.85, "PBEsol": -0.78}, {"member": "the O vacancy, at charge 0", "note": "For the O vacancy, at the boundary: the final single point at its highest point along [001] is magnetic, which lowers it by 0.11 eV in r²SCAN, and it wasn't relaxed in that state. For the O vacancy, in the perfect crystal: the final single point at its highest point in any direction is magnetic, which lowers it by 0.16 eV in r²SCAN, and it wasn't relaxed in that state.", "r²SCAN": -1.8, "HSE06": -1.8, "DD-PBE0": -1.88, "PBEsol": -1.64}], "agreement": {"margin": 0.05, "all methods": {"on_each_member's_sign": {"agree": 2, "disagree": 0}, "on_each_pair's_order": {"agree": 1, "disagree": 0}}, "HSE06 against r²SCAN": {"on_each_member's_sign": {"agree": 2, "disagree": 0}, "on_each_pair's_order": {"agree": 1, "disagree": 0}, "mean_difference": 0.015, "mean_absolute_difference_as_percent_of_the_mean_size": 1.1, "mean_absolute_difference_in_changes_between_members_as_percent_of_their_mean_size": 3.2}, "DD-PBE0 against r²SCAN": {"on_each_member's_sign": {"agree": 2, "disagree": 0}, "on_each_pair's_order": {"agree": 1, "disagree": 0}, "mean_difference": -0.035, "mean_absolute_difference_as_percent_of_the_mean_size": 3.4, "mean_absolute_difference_in_changes_between_members_as_percent_of_their_mean_size": 9.6}, "PBEsol against r²SCAN": {"on_each_member's_sign": {"agree": 2, "disagree": 0}, "on_each_pair's_order": {"agree": 1, "disagree": 0}, "mean_difference": 0.12, "mean_absolute_difference_as_percent_of_the_mean_size": 9.0, "mean_absolute_difference_in_changes_between_members_as_percent_of_their_mean_size": 8.5}}}]}